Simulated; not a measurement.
{"formula": "Ge3O4", "space_group": "P4_2/mbc", "property": "elastic stiffness", "method": {"name": "r²SCAN, from the stresses under strains of about 1% with the atoms relaxed, at 0 K", "program": "dft", "known_error": "In our tests of r²SCAN on semiconductors and insulators without moments, the bulk modulus was typically 6% from the measured one (167 crystals), and the shear modulus 4%, mostly too high (57)."}, "notes": ["The constants are the independent ones, in Voigt's notation, with x along a and y in the plane of a and b.", "The first three moduli are a polycrystal's, as Hill's means of Reuss's and Voigt's bounds, and they give the sound speeds and the Debye temperature. The hydrostatic bulk modulus is a single crystal's, in the limit of zero pressure. The minimum conductivity is Cahill's estimate of what vibrations alone would carry in the same solid fully disordered, at high temperature, and isn't the crystal's.", "An elastically stable crystal can still have unstable vibrations.", "The remaining notes are on the crystal's structure and ground state.", "The gap in r²SCAN is typically 20 to 30% too narrow, by our tests."], "caution": "Some of these results are doubtful; see the notes after them.", "values": {"bulk_modulus_GPa": 88.1, "shear_modulus_GPa": 31.5, "young_modulus_GPa": 84.3, "poisson_ratio": 0.34, "elastically_stable": true, "elastic_constants_GPa": {"C11": 101, "C12": 90.8, "C13": 46.5, "C33": 244, "C44": 37.8, "C66": 63.9}, "density_g_per_cm3": 5.13, "hydrostatic_bulk_modulus_GPa": 85.9, "bulk_modulus_bounds_GPa": [85.9, 90.3], "shear_modulus_bounds_GPa": [17.6, 45.3], "universal_anisotropy_index": 7.9, "bulk_over_shear_modulus": 2.8, "young_moduli_along_x_y_z_GPa": [18.7, 18.7, 221], "linear_compressibilities_along_x_y_z_per_TPa": [4.66, 4.66, 2.32], "longitudinal_sound_speed_km_per_s": 5.03, "transverse_sound_speed_km_per_s": 2.48, "mean_sound_speed_km_per_s": 2.78, "debye_temperature_K": 352, "minimum_lattice_thermal_conductivity_W_per_m_K": 1.0}, "structure": {"cell": {"a": 8.042, "c": 5.641}, "sites": [["Ge", "4d", 0, 0.5, 0.25], ["Ge", "8h", 0.148, 0.1674, 0], ["O", "8g", 0.3317, 0.8317, 0.25], ["O", "8h", 0.1023, 0.6203, 0]], "relaxed_in": "r²SCAN", "starting_structure": "a guess, made by putting other elements into another crystal's structure, and relaxing or resizing it with learned potentials"}, "ground_state": {"method": "r²SCAN", "program": "dft", "energy_above_hull_meV_per_atom": 100, "magnetic_order": "none"}, "notes_on_the_results": {"notes": ["The crystal is so anisotropic that its polycrystal's shear modulus, and what follows from that, is only a rough guide.", "The remaining notes are on the crystal's structure and ground state.", "The crystal's relaxation began in space group Pbam with 28 atoms in the primitive cell, and ended within 0.03 Å of the higher symmetry of space group P4_2/mbc.", "Learned potentials relaxed some other structures of this formula and put them higher, and DFT didn't calculate them, so one may still be lower."]}, "run_times": {"this_property": ["r²SCAN relaxation in a fixed cell for the elastic constants, 5 runs (28 atoms, 48 k-points): from 7 s (1 step) to 28 s (5 steps) on 16 vCPUs (AMD EPYC), summing to 88 s."]}}